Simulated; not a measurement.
{"series": "On Cu(111) with an adatom, one Cu atom takes one CH₃COO after another", "what_changes": "their number", "about": "These values are gathered from the members' own records, and the series may have further members that aren't given here. A pair of members is compared in the methods that have both. The methods disagree on it if two put it in opposite orders, each by more than any stated margin, and it's otherwise too close to tell if one is within that margin. Signs are counted likewise. A percentage is null where the mean size is within the margin. Agreement between methods doesn't show that they're right.", "quantities": [{"quantity": "the energy to take up the last ligand from its acid, in eV", "methods_and_checks": ["A model of a step in thermal atomic layer etching. Materials and reagents are varied systematically, so this pair needn't be a known or workable etch. Each value is the energy of its equation's right side less the left, so a large positive one is a very unfavourable step. What isn't in square brackets is a gas. Each gas is the one written molecule, though some would condense or form dimers, as those of Al and Ga do strongly. Plane-wave PAW DFT, with no zero-point terms. Learned potentials proposed the structures, r²SCAN+rVV10 converged them, and any other method is a single point on those. RPBE has no dispersion term, so can put a state that dispersion binds, as it does a large adsorbed molecule, far too high. This sort of step hasn't been checked against measurements on surfaces."], "members": [{"member": "1", "note": "[surface] + CH₃COOH → [Cu with 1 CH₃COO] + 0.5 H₂.", "r²SCAN+rVV10": -1.21, "rev-vdW-DF2": -0.88, "RPBE": -0.25}, {"member": "2", "note": "[Cu with 1 CH₃COO] + CH₃COOH → [Cu with 2 CH₃COO] + 0.5 H₂.", "r²SCAN+rVV10": -0.93, "rev-vdW-DF2": -0.53, "RPBE": 0.43}], "agreement": {"margin": 0.03, "all methods but RPBE": {"on_each_member's_sign": {"agree": 2, "disagree": 0}, "on_each_pair's_order": {"agree": 1, "disagree": 0}}, "all methods": {"on_each_member's_sign": {"agree": 1, "disagree": 1}, "on_each_pair's_order": {"agree": 1, "disagree": 0}}, "rev-vdW-DF2 against r²SCAN+rVV10": {"on_each_member's_sign": {"agree": 2, "disagree": 0}, "on_each_pair's_order": {"agree": 1, "disagree": 0}, "mean_difference": 0.365, "mean_absolute_difference_as_percent_of_the_mean_size": 34.1, "mean_absolute_difference_in_changes_between_members_as_percent_of_their_mean_size": 25.0}, "RPBE against r²SCAN+rVV10": {"on_each_member's_sign": {"agree": 1, "disagree": 1}, "on_each_pair's_order": {"agree": 1, "disagree": 0}, "mean_difference": 1.16, "mean_absolute_difference_as_percent_of_the_mean_size": 108.4, "mean_absolute_difference_in_changes_between_members_as_percent_of_their_mean_size": 142.9}}}, {"quantity": "the energy for the atom to leave with its ligands, in eV", "methods_and_checks": ["A model of a step in thermal atomic layer etching. Materials and reagents are varied systematically, so this pair needn't be a known or workable etch. Each value is the energy of its equation's right side less the left, so a large positive one is a very unfavourable step. What isn't in square brackets is a gas. Each gas is the one written molecule, though some would condense or form dimers, as those of Al and Ga do strongly. Plane-wave PAW DFT, with no zero-point terms. Learned potentials proposed the structures, r²SCAN+rVV10 converged them, and any other method is a single point on those. RPBE has no dispersion term, so can put a state that dispersion binds, as it does a large adsorbed molecule, far too high. This sort of step hasn't been checked against measurements on surfaces."], "members": [{"member": "1", "note": "[Cu with 1 CH₃COO] → [flat surface] + Cu(CH₃COO).", "r²SCAN+rVV10": 3.44, "rev-vdW-DF2": 2.87, "RPBE": 1.96}, {"member": "2", "note": "[Cu with 2 CH₃COO] → [flat surface] + Cu(CH₃COO)₂.", "r²SCAN+rVV10": 2.7, "rev-vdW-DF2": 2.23, "RPBE": 0.57}], "agreement": {"margin": 0.03, "all methods but RPBE": {"on_each_member's_sign": {"agree": 2, "disagree": 0}, "on_each_pair's_order": {"agree": 1, "disagree": 0}}, "all methods": {"on_each_member's_sign": {"agree": 2, "disagree": 0}, "on_each_pair's_order": {"agree": 1, "disagree": 0}}, "rev-vdW-DF2 against r²SCAN+rVV10": {"on_each_member's_sign": {"agree": 2, "disagree": 0}, "on_each_pair's_order": {"agree": 1, "disagree": 0}, "mean_difference": -0.52, "mean_absolute_difference_as_percent_of_the_mean_size": 16.9, "mean_absolute_difference_in_changes_between_members_as_percent_of_their_mean_size": 13.5}, "RPBE against r²SCAN+rVV10": {"on_each_member's_sign": {"agree": 2, "disagree": 0}, "on_each_pair's_order": {"agree": 1, "disagree": 0}, "mean_difference": -1.81, "mean_absolute_difference_as_percent_of_the_mean_size": 58.8, "mean_absolute_difference_in_changes_between_members_as_percent_of_their_mean_size": 87.8}}}, {"quantity": "the energy of the whole removal from this site, in eV", "methods_and_checks": ["A model of a step in thermal atomic layer etching. Materials and reagents are varied systematically, so this pair needn't be a known or workable etch. Each value is the energy of its equation's right side less the left, so a large positive one is a very unfavourable step. What isn't in square brackets is a gas. Each gas is the one written molecule, though some would condense or form dimers, as those of Al and Ga do strongly. Plane-wave PAW DFT, with no zero-point terms. Learned potentials proposed the structures, r²SCAN+rVV10 converged them, and any other method is a single point on those. RPBE has no dispersion term, so can put a state that dispersion binds, as it does a large adsorbed molecule, far too high. This sort of step hasn't been checked against measurements on surfaces."], "members": [{"member": "1", "note": "[surface] + CH₃COOH → [flat surface] + Cu(CH₃COO) + 0.5 H₂.", "r²SCAN+rVV10": 2.24, "rev-vdW-DF2": 1.99, "RPBE": 1.71}, {"member": "2", "note": "[surface] + 2 CH₃COOH → [flat surface] + Cu(CH₃COO)₂ + H₂.", "r²SCAN+rVV10": 0.56, "rev-vdW-DF2": 0.82, "RPBE": 0.74}], "agreement": {"margin": 0.03, "all methods but RPBE": {"on_each_member's_sign": {"agree": 2, "disagree": 0}, "on_each_pair's_order": {"agree": 1, "disagree": 0}}, "all methods": {"on_each_member's_sign": {"agree": 2, "disagree": 0}, "on_each_pair's_order": {"agree": 1, "disagree": 0}}, "rev-vdW-DF2 against r²SCAN+rVV10": {"on_each_member's_sign": {"agree": 2, "disagree": 0}, "on_each_pair's_order": {"agree": 1, "disagree": 0}, "mean_difference": 0.005, "mean_absolute_difference_as_percent_of_the_mean_size": 18.2, "mean_absolute_difference_in_changes_between_members_as_percent_of_their_mean_size": 30.4}, "RPBE against r²SCAN+rVV10": {"on_each_member's_sign": {"agree": 2, "disagree": 0}, "on_each_pair's_order": {"agree": 1, "disagree": 0}, "mean_difference": -0.175, "mean_absolute_difference_as_percent_of_the_mean_size": 25.4, "mean_absolute_difference_in_changes_between_members_as_percent_of_their_mean_size": 42.3}}}, {"quantity": "the energy of the whole removal from the bulk crystal, in eV", "methods_and_checks": ["A model of a step in thermal atomic layer etching. Materials and reagents are varied systematically, so this pair needn't be a known or workable etch. Each value is the energy of its equation's right side less the left, so a large positive one is a very unfavourable step. What isn't in square brackets is a gas. Each gas is the one written molecule, though some would condense or form dimers, as those of Al and Ga do strongly. Plane-wave PAW DFT, with no zero-point terms. Learned potentials proposed the structures, r²SCAN+rVV10 converged them, and any other method is a single point on those. RPBE has no dispersion term, so can put a state that dispersion binds, as it does a large adsorbed molecule, far too high. This sort of step hasn't been checked against measurements on surfaces."], "members": [{"member": "1", "note": "[Cu's share of the crystal] + CH₃COOH → Cu(CH₃COO) + 0.5 H₂.", "r²SCAN+rVV10": 3.2, "rev-vdW-DF2": 2.81, "RPBE": 2.42}, {"member": "2", "note": "[Cu's share of the crystal] + 2 CH₃COOH → Cu(CH₃COO)₂ + H₂.", "r²SCAN+rVV10": 1.53, "rev-vdW-DF2": 1.64, "RPBE": 1.46}], "agreement": {"margin": 0.03, "all methods but RPBE": {"on_each_member's_sign": {"agree": 2, "disagree": 0}, "on_each_pair's_order": {"agree": 1, "disagree": 0}}, "all methods": {"on_each_member's_sign": {"agree": 2, "disagree": 0}, "on_each_pair's_order": {"agree": 1, "disagree": 0}}, "rev-vdW-DF2 against r²SCAN+rVV10": {"on_each_member's_sign": {"agree": 2, "disagree": 0}, "on_each_pair's_order": {"agree": 1, "disagree": 0}, "mean_difference": -0.14, "mean_absolute_difference_as_percent_of_the_mean_size": 10.6, "mean_absolute_difference_in_changes_between_members_as_percent_of_their_mean_size": 29.9}, "RPBE against r²SCAN+rVV10": {"on_each_member's_sign": {"agree": 2, "disagree": 0}, "on_each_pair's_order": {"agree": 1, "disagree": 0}, "mean_difference": -0.425, "mean_absolute_difference_as_percent_of_the_mean_size": 18.0, "mean_absolute_difference_in_changes_between_members_as_percent_of_their_mean_size": 42.5}}}]}